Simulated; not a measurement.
{"material": "amorphous Ge₂₉Si₂₀Se₅₁", "family": "chalcogenide glasses", "design": {"Ge": 29, "As": 0, "Sb": 0, "Si": 20, "Ga": 0, "chalcogens": {"Se": 100}}, "nominal_atomic_percent": {"Ge": 29, "Si": 20, "Se": 51.0}, "method": "One small cell of this glass, which a learned potential quenched from the melt. r²SCAN-D3 in the DFT code relaxed the atoms without spin, in a cell whose volume the potential had set, and HSE06 was run on the result. A gap lies between a cell's highest filled and lowest empty levels at Γ. The gap without tail states leaves about four orbitals per hundred atoms out of each band. The formation energy is from the elements' crystals, with no correction. The quench is many orders of magnitude faster than any real melt's, and the glass has no hydrogen or pores, so a deposited film may be denser or lighter. This composition may crystallise or unmix when it is really melted. In tests r²SCAN-D3 lowered the potential's resting cells by 20 to 75 meV/atom, so the potential's structures are approximate.", "check_against_measurements": "None of these values has been checked against measurements.", "atoms_in_the_cell": {"Ge": 23, "Se": 41, "Si": 16}, "shows_crystalline_order": false, "formation_energy_ev_per_atom": -0.202, "r2scan_gap_ev": 0.472, "r2scan_gap_without_tail_states_ev": 1.777, "hse06_gap_ev": 0.745, "hse06_gap_without_tail_states_ev": 2.186, "relaxation": {"converged": true, "steps": 14, "energy_change_ev": -1.966, "largest_force_left_ev_per_angstrom": 0.042}, "structure_from_the_learned_potential": {"cubic_cell_side_angstrom": 13.158, "positions_angstrom": {"Ge": [[10.7, 8.197, 10.982], [2.308, 10.623, 10.99], [11.466, 10.503, 7.797], [12.509, 0.505, 2.639], [9.755, 10.3, 12.189], [7.131, 10.157, 1.815], [9.788, 0.119, 6.4], [7.732, 3.169, 11.282], [8.946, 12.171, 4.286], [9.884, 1.735, 11.322], [12.962, 11.833, 10.479], [3.732, 6.751, 10.202], [13.06, 11.289, 3.456], [11.934, 10.081, 5.367], [4.488, 0.296, 4.411], [0.44, 2.045, 0.112], [6.135, 6.622, 9.529], [8.451, 3.626, 8.017], [9.247, 10.933, 8.922], [7.621, 8.772, 8.88], [6.579, 11.902, 3.51], [10.409, 12.246, 10.844], [2.229, 4.719, 10.024]], "Se": [[3.459, 12.283, 9.572], [12.126, 7.014, 12.581], [9.339, 7.244, 7.603], [9.497, 9.769, 4.777], [11.938, 1.615, 4.807], [12.396, 8.916, 9.388], [12.915, 12.356, 8.118], [2.484, 1.041, 3.178], [4.114, 4.43, 2.504], [11.25, 3.158, 12.999], [4.653, 2.411, 5.63], [7.224, 6.372, 4.277], [12.731, 10.007, 1.429], [3.872, 6.628, 12.592], [9.251, 3.647, 2.678], [0.401, 5.032, 8.423], [12.942, 7.928, 5.409], [3.606, 2.758, 9.613], [7.868, 12.312, 7.625], [6.267, 0.927, 2.409], [5.902, 9.56, 11.415], [5.379, 8.56, 1.844], [3.503, 7.356, 5.001], [5.99, 5.24, 7.517], [7.007, 2.135, 9.293], [8.35, 2.15, 5.874], [6.053, 3.156, 13.002], [7.767, 6.626, 12.905], [10.825, 2.618, 9.152], [10.696, 5.04, 5.527], [10.078, 12.724, 2.074], [3.402, 0.53, 13.004], [7.054, 12.925, 11.959], [1.409, 4.275, 4.811], [1.394, 7.115, 2.227], [2.162, 10.596, 3.886], [6.258, 8.88, 6.868], [10.334, 7.126, 2.359], [0.542, 1.169, 10.883], [2.718, 8.728, 9.377], [1.379, 4.347, 12.372]], "Si": [[11.681, 4.72, 9.664], [7.219, 6.858, 6.491], [7.86, 5.565, 10.848], [5.642, 0.954, 0.165], [1.651, 8.384, 4.136], [9.83, 6.283, 9.743], [10.566, 10.576, 1.274], [3.149, 3.02, 4.046], [10.125, 3.009, 4.665], [2.634, 5.771, 3.598], [12.351, 4.864, 11.884], [7.425, 10.762, 12.656], [9.339, 5.652, 3.785], [5.767, 7.796, 12.9], [9.244, 9.139, 2.557], [2.862, 0.936, 10.783]]}}, "structure_relaxed_by_dft": {"cubic_cell_side_angstrom": 13.158, "positions_angstrom": {"Ge": [[10.561, 8.136, 10.774], [2.289, 10.293, 11.168], [11.333, 11.084, 7.415], [12.274, 0.549, 2.429], [9.783, 10.242, 12.039], [7.199, 9.963, 1.794], [9.66, 13.056, 6.355], [7.983, 3.136, 11.484], [8.71, 12.001, 4.222], [10.169, 1.808, 11.849], [12.997, 10.938, 10.176], [3.765, 6.75, 10.075], [13.092, 11.451, 3.25], [11.895, 10.255, 5.122], [4.345, 0.475, 4.682], [0.559, 2.324, 0.477], [6.21, 6.552, 9.445], [8.819, 3.502, 8.2], [9.257, 11.114, 8.911], [7.541, 8.756, 8.911], [6.328, 11.446, 3.601], [10.737, 12.084, 10.745], [2.231, 4.628, 9.983]], "Se": [[3.199, 12.209, 9.742], [12.229, 7.32, 12.345], [9.319, 7.344, 7.584], [9.519, 9.665, 4.687], [11.819, 1.492, 4.665], [12.062, 8.917, 9.014], [0.185, 12.108, 8.057], [2.355, 1.159, 3.38], [4.01, 4.555, 2.511], [11.41, 3.601, 0.184], [4.504, 2.697, 5.701], [7.308, 6.569, 4.199], [12.906, 10.333, 1.118], [3.953, 6.559, 12.449], [8.958, 3.545, 2.735], [0.368, 5.093, 8.464], [13.03, 8.219, 5.488], [3.38, 2.536, 9.722], [7.684, 12.316, 7.693], [6.247, 0.619, 2.555], [5.769, 9.665, 11.414], [5.355, 8.464, 1.762], [3.416, 7.472, 5.04], [6.18, 5.244, 7.406], [7.109, 2.326, 9.401], [8.462, 2.088, 6.024], [6.136, 3.047, 13.019], [7.819, 6.764, 12.848], [10.974, 2.466, 9.515], [10.717, 5.002, 5.411], [9.98, 12.544, 2.012], [3.517, 0.485, 0.077], [7.281, 12.872, 12.118], [1.201, 4.48, 4.605], [1.453, 7.403, 2.147], [2.159, 10.801, 3.852], [6.356, 9.013, 6.766], [10.419, 6.982, 2.262], [0.449, 0.842, 11.659], [2.667, 8.664, 9.263], [1.43, 4.612, 12.279]], "Si": [[11.681, 4.66, 9.726], [7.248, 6.964, 6.446], [7.825, 5.489, 10.911], [5.772, 0.837, 0.295], [1.664, 8.592, 4.106], [9.741, 6.092, 9.581], [10.649, 10.417, 1.126], [3.006, 3.184, 4.097], [10.084, 2.954, 4.614], [2.556, 5.963, 3.516], [12.386, 5.108, 11.899], [7.475, 10.628, 12.635], [9.317, 5.605, 3.707], [5.765, 7.825, 12.81], [9.354, 8.997, 2.46], [2.674, 0.787, 11.084]]}}, "run_times": ["a learned potential's quench at 0.5 K/ps in LAMMPS, 4 melts to a run, 4 runs (400 atoms): 6,989 to 7,044 s each on 4 vCPUs (AMD EPYC).", "a learned potential's quench of 6 small cells in LAMMPS (80 atoms): 235 s on 4 vCPUs (AMD EPYC).", "r²SCAN-D3 relaxation, 6 runs (79 to 81 atoms): 69 to 593 s each on 16 vCPUs (AMD EPYC, Intel Xeon).", "r²SCAN-D3 single point, 6 runs (79 to 81 atoms): 9 to 17 s each on 16 vCPUs (AMD EPYC).", "HSE06 single point, 6 runs (79 to 81 atoms): 34 to 43 s each on 16 vCPUs (AMD EPYC)."]}